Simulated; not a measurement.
{"series": "Thermal ALD from Co(tmeda)Cl2 and Al(CH3)3", "what_changes": "the film or its face", "about": "These values are gathered from the members' own records, and the series may have further members that aren't given here. A pair of members is compared in the methods that have both. The methods disagree on it if two put it in opposite orders, each by more than any stated margin, and it's otherwise too close to tell if one is within that margin. Signs are counted likewise. A percentage is null where the mean size is within the margin. Agreement between methods doesn't show that they're right.", "quantities": [{"quantity": "the lowest temperature at which one dose of the precursor by itself leaves a C atom a nm² in broken ligands, in K", "methods_and_checks": ["Our own mean-field simulations of thermal ALD on one face of the film, every 25 °C from 50 to 650 °C, with rate constants from plane-wave DFT: rev-vdW-DF2's structures and vibrations, and each functional's single points. Doses are 10 Pa of the precursor for 2 s and 100 Pa of each co-reactant for 10 s. optB88-vdW is close kin to rev-vdW-DF2, and RPBE has no dispersion, which can give a molecule a false barrier to landing. The model has only the film's own surface and buries free carbon only where a quantity says so, so it can miss the decomposition that ends a real window. It assumes that by-products never return, so that an uphill cycle can run, that a dose of Si or B limits itself, and that just one layer of a compound film can react in a cycle, and mixes freely. It also assumes that H and a co-reactant's own species don't crowd the precursor's, though in DFT's layers they do. Many windows rest on that, so a note gives rev-vdW-DF2's value with shared crowding where it differs. Each cycle has its own list of steps, whose choice can change a carbon-bearing precursor's growth hundreds of times, and decide whether there is any. A full layer can jam, since a step's products need their whole size in it, which can give a false lack of growth. Growth can be very sensitive to those sizes: making one residue 7% smaller cut one cycle's a hundredfold, and giving fragments that differ only in H their own sizes, in place of one, moved some onsets by over 200 K, in several functionals alike. Growth counts as the film's where it's near its composition, the precursor doesn't go on depositing with its residues, and no one foreign solid stays favoured, with over one atom a nm² of its foreign elements on the face, through all the doses (in unlimited growth, the precursor's) of the last cycle, or of most of the last ones where they swing. One usually is after some dose, so a real film may be impure. Growth doesn't count as self-limited where a longer dose of the precursor, or of a co-reactant with Al or Zn, was found to raise the deposit steeply, to several layers. All four functionals put every checked deposition from a halide, a carbonyl or RuO4 too far uphill, by about half of its enthalpy's mean size, so a lack of growth, or etching, may be false even where they agree. This model missed our pass mark against published processes (70% of each outcome right, and temperatures within 50 K, better than guessing their median and 75% in order). So did an earlier version, whose cases guided its changes. It ran at its own doses, on flat faces, and is fitted to no case, but wasn't built blind to any. Growth counted, self-limited or not, at any temperature that the paper tried, unless one foreign solid stayed favoured. The figures are rev-vdW-DF2's. Its new cases are too few for a pass. Of 6 processes that grew the metal, it grew it in 3, but all of those are just old cases with one more dose. In 6 that grew an oxide or a nitride, it grew no metal, but nothing else either. For 7 precursors, its temperatures of decomposition were a mean 219 K from the published ones (42% of the absolute temperature; +162 K with its sign), or 120 K (23%; +40 K) if their carbon can become graphite, against 85 K for guessing their median. Many of the published ones are only upper bounds, and one is disputed. On the old cases, which are no test of the changes, it grew the metal in 19 of the 24 that did (RPBE in 4, and rev-vdW-DF2 in 2 if every adsorbate crowds every other), and wrongly in 3 of the 11 that didn't. It was off by 78 K (16%; +58 K) in 18 lowest reported temperatures of growth, against 47 K for guessing, and by 267 K (50%; +255 K) in 8 of decomposition, or 126 K (24%; +37 K) with graphite, against 86 K. Temperatures outside 50 to 650 °C count as those ends, and without graphite 9 of the 15 precursors didn't decompose below 650 °C. Most of the processes that grew the metal burn the ligands of Ru, Rh or Ir, and none confirms the model's growth from a chloride, or of a silicide or an aluminide. The model also missed our pass mark on published processes for Co, Cu, Ni, Pt, W and four nitrides, with no silicide or aluminide among them. They were listed beforehand, but the model was then changed after runs on closely related cycles, and a few weren't calculated. In rev-vdW-DF2 it grew the metal in 13 of 15 that did (7 if every adsorbate crowds every other, and 4 in RPBE), though two of those were only a Cu precursor's own decomposition. The count stayed at 13 until more of nitrogen's steps were added, which made it 14, but that came after these results had been seen, so the gain is no test. It grew the metal in just 2 of 12 more that had been set aside as poorer tests. It grew a conducting nitride in 2 of 10 that did, and only from 450 °C. Of 28 that gave an oxide, another nitride or nothing, it wrongly grew the conductor in 11 (4 with that crowding), and nothing in 14. With O₂ or O₃ as the only co-reactant, all 12 processes of Co, Cu, Ni and W really gave oxides, but it gave the metal in 7. It was off by a mean 122 K (23% of the absolute temperature; +89 K with its sign) in 11 lowest reported temperatures of growth, most of all on the nitrides, against 79 K for guessing their median. In 11 temperatures of decomposition, many only bounds and none on Cu or Ni, it was off by 264 K (51%; +264 K), or 135 K (26%; +84 K) with graphite, against 66 K. Those figures count as 650 °C the 2 that didn't grow below that, and the 7 that didn't decompose (1 with graphite)."], "members": [{"member": "Co(0001)", "note": "None up to 923 K in RPBE. The precursor's carbon has no sink in the model's main runs, so any that stays shuts the face, and limits the growth by assumption. A lack of deposition by the precursor alone, or a window's upper end, is therefore no sign that it's stable. In the other limit, if its carbon can also become graphite with no barrier, which may be too easy, the precursor alone still stops up to 650 °C in rev-vdW-DF2. Other residues, or fragments that don't reach bare C, can still shut the face, so that is no sign of stability either. Near or below the simulated amounts of C*, DFT's layers rebuild the face or react, so their saturation is unsure, and a real face may go on reacting.", "r²SCAN+rVV10": 498.0}, {"member": "CoAl(110)", "note": "None up to 923 K in RPBE. Perhaps lower in rev-vdW-DF2, r²SCAN+rVV10 and optB88-vdW. The precursor's carbon has no sink in the model's main runs, so any that stays shuts the face, and limits the growth by assumption. A lack of deposition by the precursor alone, or a window's upper end, is therefore no sign that it's stable. In the other limit, if its carbon can also become graphite with no barrier, which may be too easy, the precursor alone first goes on depositing at 500 °C in rev-vdW-DF2. Only bare C atoms and chains become graphite, so any other fragments can jam the face, and delay that by over 100 K.", "rev-vdW-DF2": 323.0, "r²SCAN+rVV10": 323.0, "optB88-vdW": 323.0}]}, {"quantity": "the width of the film's window of self-limited growth up to 400 °C, in K (25 for each temperature in it)", "methods_and_checks": ["Our own mean-field simulations of thermal ALD on one face of the film, every 25 °C from 50 to 650 °C, with rate constants from plane-wave DFT: rev-vdW-DF2's structures and vibrations, and each functional's single points. Doses are 10 Pa of the precursor for 2 s and 100 Pa of each co-reactant for 10 s. optB88-vdW is close kin to rev-vdW-DF2, and RPBE has no dispersion, which can give a molecule a false barrier to landing. The model has only the film's own surface and buries free carbon only where a quantity says so, so it can miss the decomposition that ends a real window. It assumes that by-products never return, so that an uphill cycle can run, that a dose of Si or B limits itself, and that just one layer of a compound film can react in a cycle, and mixes freely. It also assumes that H and a co-reactant's own species don't crowd the precursor's, though in DFT's layers they do. Many windows rest on that, so a note gives rev-vdW-DF2's value with shared crowding where it differs. Each cycle has its own list of steps, whose choice can change a carbon-bearing precursor's growth hundreds of times, and decide whether there is any. A full layer can jam, since a step's products need their whole size in it, which can give a false lack of growth. Growth can be very sensitive to those sizes: making one residue 7% smaller cut one cycle's a hundredfold, and giving fragments that differ only in H their own sizes, in place of one, moved some onsets by over 200 K, in several functionals alike. Growth counts as the film's where it's near its composition, the precursor doesn't go on depositing with its residues, and no one foreign solid stays favoured, with over one atom a nm² of its foreign elements on the face, through all the doses (in unlimited growth, the precursor's) of the last cycle, or of most of the last ones where they swing. One usually is after some dose, so a real film may be impure. Growth doesn't count as self-limited where a longer dose of the precursor, or of a co-reactant with Al or Zn, was found to raise the deposit steeply, to several layers. All four functionals put every checked deposition from a halide, a carbonyl or RuO4 too far uphill, by about half of its enthalpy's mean size, so a lack of growth, or etching, may be false even where they agree. This model missed our pass mark against published processes (70% of each outcome right, and temperatures within 50 K, better than guessing their median and 75% in order). So did an earlier version, whose cases guided its changes. It ran at its own doses, on flat faces, and is fitted to no case, but wasn't built blind to any. Growth counted, self-limited or not, at any temperature that the paper tried, unless one foreign solid stayed favoured. The figures are rev-vdW-DF2's. Its new cases are too few for a pass. Of 6 processes that grew the metal, it grew it in 3, but all of those are just old cases with one more dose. In 6 that grew an oxide or a nitride, it grew no metal, but nothing else either. For 7 precursors, its temperatures of decomposition were a mean 219 K from the published ones (42% of the absolute temperature; +162 K with its sign), or 120 K (23%; +40 K) if their carbon can become graphite, against 85 K for guessing their median. Many of the published ones are only upper bounds, and one is disputed. On the old cases, which are no test of the changes, it grew the metal in 19 of the 24 that did (RPBE in 4, and rev-vdW-DF2 in 2 if every adsorbate crowds every other), and wrongly in 3 of the 11 that didn't. It was off by 78 K (16%; +58 K) in 18 lowest reported temperatures of growth, against 47 K for guessing, and by 267 K (50%; +255 K) in 8 of decomposition, or 126 K (24%; +37 K) with graphite, against 86 K. Temperatures outside 50 to 650 °C count as those ends, and without graphite 9 of the 15 precursors didn't decompose below 650 °C. Most of the processes that grew the metal burn the ligands of Ru, Rh or Ir, and none confirms the model's growth from a chloride, or of a silicide or an aluminide. The model also missed our pass mark on published processes for Co, Cu, Ni, Pt, W and four nitrides, with no silicide or aluminide among them. They were listed beforehand, but the model was then changed after runs on closely related cycles, and a few weren't calculated. In rev-vdW-DF2 it grew the metal in 13 of 15 that did (7 if every adsorbate crowds every other, and 4 in RPBE), though two of those were only a Cu precursor's own decomposition. The count stayed at 13 until more of nitrogen's steps were added, which made it 14, but that came after these results had been seen, so the gain is no test. It grew the metal in just 2 of 12 more that had been set aside as poorer tests. It grew a conducting nitride in 2 of 10 that did, and only from 450 °C. Of 28 that gave an oxide, another nitride or nothing, it wrongly grew the conductor in 11 (4 with that crowding), and nothing in 14. With O₂ or O₃ as the only co-reactant, all 12 processes of Co, Cu, Ni and W really gave oxides, but it gave the metal in 7. It was off by a mean 122 K (23% of the absolute temperature; +89 K with its sign) in 11 lowest reported temperatures of growth, most of all on the nitrides, against 79 K for guessing their median. In 11 temperatures of decomposition, many only bounds and none on Cu or Ni, it was off by 264 K (51%; +264 K), or 135 K (26%; +84 K) with graphite, against 66 K. Those figures count as 650 °C the 2 that didn't grow below that, and the 7 that didn't decompose (1 with graphite)."], "members": [{"member": "Co(0001)", "note": "The precursor's carbon has no sink in the model's main runs, so any that stays shuts the face, and limits the growth by assumption. A lack of deposition by the precursor alone, or a window's upper end, is therefore no sign that it's stable. In the other limit, if its carbon can also become graphite with no barrier, which may be too easy, the precursor alone still stops up to 650 °C in rev-vdW-DF2. Other residues, or fragments that don't reach bare C, can still shut the face, so that is no sign of stability either. Near or below the simulated amounts of C*, DFT's layers rebuild the face or react, so their saturation is unsure, and a real face may go on reacting.", "rev-vdW-DF2": 0.0, "r²SCAN+rVV10": 0.0, "optB88-vdW": 0.0, "RPBE": 0.0}, {"member": "CoAl(110)", "note": "The precursor's carbon has no sink in the model's main runs, so any that stays shuts the face, and limits the growth by assumption. A lack of deposition by the precursor alone, or a window's upper end, is therefore no sign that it's stable. In the other limit, if its carbon can also become graphite with no barrier, which may be too easy, the precursor alone first goes on depositing at 500 °C in rev-vdW-DF2. Only bare C atoms and chains become graphite, so any other fragments can jam the face, and delay that by over 100 K.", "rev-vdW-DF2": 0.0, "r²SCAN+rVV10": 0.0, "optB88-vdW": 0.0, "RPBE": 0.0}], "agreement": {"margin": 25.0, "all methods but RPBE": {"on_each_member's_sign": {"agree": 0, "disagree": 0, "too_close_to_tell": 2}, "on_each_pair's_order": {"agree": 0, "disagree": 0, "too_close_to_tell": 1}}, "all methods": {"on_each_member's_sign": {"agree": 0, "disagree": 0, "too_close_to_tell": 2}, "on_each_pair's_order": {"agree": 0, "disagree": 0, "too_close_to_tell": 1}}, "r²SCAN+rVV10 against rev-vdW-DF2": {"on_each_member's_sign": {"agree": 0, "disagree": 0, "too_close_to_tell": 2}, "on_each_pair's_order": {"agree": 0, "disagree": 0, "too_close_to_tell": 1}, "mean_difference": 0.0, "mean_absolute_difference_as_percent_of_the_mean_size": null, "mean_absolute_difference_in_changes_between_members_as_percent_of_their_mean_size": null}, "optB88-vdW against rev-vdW-DF2": {"on_each_member's_sign": {"agree": 0, "disagree": 0, "too_close_to_tell": 2}, "on_each_pair's_order": {"agree": 0, "disagree": 0, "too_close_to_tell": 1}, "mean_difference": 0.0, "mean_absolute_difference_as_percent_of_the_mean_size": null, "mean_absolute_difference_in_changes_between_members_as_percent_of_their_mean_size": null}, "RPBE against rev-vdW-DF2": {"on_each_member's_sign": {"agree": 0, "disagree": 0, "too_close_to_tell": 2}, "on_each_pair's_order": {"agree": 0, "disagree": 0, "too_close_to_tell": 1}, "mean_difference": 0.0, "mean_absolute_difference_as_percent_of_the_mean_size": null, "mean_absolute_difference_in_changes_between_members_as_percent_of_their_mean_size": null}}}]}